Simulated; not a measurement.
{"material": "Cmc2₁ Cs₂S₃(110) on P2₁/c HfO₂(10-1)", "family": "junctions of semiconductors and insulators", "design": {"substrate": "HfO2", "film": "Cs2S3", "fit": 1}, "method": "One abrupt interface between two stoichiometric slabs in vacuum, at 0 K, with the film strained to the substrate. Each crystal was relaxed beforehand in r²SCAN+rVV10 in VASP. The learned potential PET-MAD ranked its faces and endings, and with D3 chose the arrangement, and but for a ferromagnet set the film's thinning and inner displacements and each slab's far face, which DFT holds as they are. r²SCAN+rVV10 in our DFT code (PAW, 480 eV, dipole correction) relaxed up to 6 Å on each side of the interface, and the same atoms of each slab alone, for up to three pairs of endings. The values are those of the pair with the highest work of separation less what its two cuts cost in the potential. Band edges are those of the unstrained bulk crystals in HSE06, plus any spin–orbit shift from r²SCAN in VASP, lined up by the atoms' potentials in each slab's middle, and followed to the interface along any field there.", "check_against_measurements": {"summary": "The valence offsets were compared with published measurements on 103 pairs, whatever face was measured, and the conduction offsets on 40, many of them derived from measured gaps. They were 0.91 and 0.93 eV off (root mean square). Half of the valence offsets were within 0.38 eV, but 19 missed by over 1 eV, and the worst by 3.9 eV. Sorted afterwards, those with a face that is said to be made neutral by a partly filled plane, or with a warning of a field, did no better than predicting no change, and those with a gap of over 6 eV were about 1.2 eV off. The work and the dipole are unchecked. About a fifth of the library was added after this comparison: most of its magnets, ordered alloys and semimetals, every crystal of over 24 atoms, and those with Pr, Nd or a noble gas.", "properties": {"valence offset": {"bar": "missed, with a mean error in a change of 0.92 eV, against a bar of 0.35 and 1.76 for predicting no change", "least_change_taken_as_resolved": "0.95 eV"}, "conduction offset": {"bar": "missed, with a mean error in a change of 0.70 eV, against a bar of 0.35 and 1.42 for predicting no change", "least_change_taken_as_resolved": "0.95 eV"}}}, "warnings": ["Nothing tests whether the two crystals would react, or whether this interface could be grown. Other faces, endings or oxygen contents can give very different values."], "caution": "Some of these results are doubtful; see the notes after them.", "substrate": {"formula": "HfO2", "space_group": "P2_1/c", "lattice_lengths_A": [5.093, 5.17, 5.267], "face": "(10-1)", "cells_in_the_ending": 1, "outer_planes_before_relaxing": "O, HfO at 0.7 Å, HfO at 1.1 Å, O₂ at 1.9 Å", "hse06_gap_eV": 5.67, "spin_orbit_coupling_included": true, "bare_ionisation_energy_eV": 7.58, "bare_electron_affinity_eV": 1.91}, "film": {"formula": "Cs2S3", "space_group": "Cmc2_1", "lattice_lengths_A": [7.67, 10.953, 7.985], "face": "(110)", "cells_in_the_ending": 1, "outer_planes_before_relaxing": "CsS, S at 1.4 Å, Cs at 2.1 Å, S at 2.4 Å", "hse06_gap_eV": 2.42, "spin_orbit_coupling_included": true, "bare_ionisation_energy_eV": 3.78, "bare_electron_affinity_eV": 1.36}, "fit": "2 cells of Cs₂S₃(110) on 3 of HfO₂(10-1), with [1-10] along [101], in 103.9 Å² and 240 atoms; the film is strained by +0.2% and −2.9% in the plane and +0.9% along its normal", "values": {"valence_offset_eV": 2.82, "conduction_offset_eV": -0.42, "work_of_separation_J_per_m2": 0.56, "shortest_distance_across_A": 2.6, "interface_dipole_eV": -0.98, "alignment": "straddling (type I), with the lower conduction edge in Cs₂S₃ and the higher valence edge in Cs₂S₃"}, "standard_errors": {}, "definitions": {"valence_offset_eV": "The film's valence edge less the substrate's.", "conduction_offset_eV": "The film's conduction edge less the substrate's.", "work_of_separation_J_per_m2": "The energy to part the interface into two relaxed slabs, with the film still strained.", "shortest_distance_across_A": "The shortest distance between an atom of the substrate and one of the film.", "interface_dipole_eV": "How far joining raises the film's levels against the substrate's, from where a common vacuum level puts them."}, "search": ["the learned potential PET-MAD, with D3's dispersion, relaxed 32 placings, and has a work of separation of 0.60 J/m² for this one", "HfO₂ ends, before relaxing and in one cell of its face, in O, HfO at 0.7 Å, HfO at 1.1 Å, O₂ at 1.9 Å", "Cs₂S₃ ends, before relaxing and in one cell of its face, in CsS, S at 1.4 Å, Cs at 2.1 Å, S at 2.4 Å"], "other_endings": [], "bonding": "shortest distance across 2.60 Å (S–Hf, the film's atom first); contacts within 1.17 times their covalent radii and 0.7 Å of both atoms' shortest: S–Hf 1.9 per nm² at 2.60–2.66 Å, Cs–O 5.8 per nm² at 2.82–3.34 Å, Cs–Hf 1.9 per nm² at 3.63–4.29 Å", "structure": {"cell_A": [[0.0, 6.701, 0.0], [-15.511, 0.0, 0.0], [0.0, 0.0, 53.76]], "symbols": "O Hf O O Hf O O Hf O O Hf O O Hf O O Hf O O Hf O O Hf O O Hf O O Hf O O Hf O O Hf O O Hf O O Hf O O Hf O O Hf O O Hf O O Hf O O Hf O O Hf O O Hf O O Hf O O Hf O O Hf O O Hf O O Hf O O Hf O O Hf O O Hf O O Hf O O Hf O O Hf O O Hf O O Hf O O Hf O O Hf O O Hf O O Hf O O Hf O O Hf O O Hf O O Hf O O Hf O O Hf O O Hf O O Hf O O Hf O O Hf O O Hf O O Hf O O Hf O O Hf O O Hf O O Hf O O Hf O O Hf O O Hf O O Hf O O Hf O O Hf O Cs S S Cs S S Cs S S Cs Cs S S Cs S S Cs S S Cs Cs S S Cs S S Cs S S Cs Cs S S Cs S S Cs S S Cs Cs S S Cs S S Cs S S Cs Cs S S Cs S S Cs S S Cs", "substrate_atoms": 180, "positions_from_the_learned_potential_A": [[-5.58, 5.87, 7.15], [-5.34, 0.94, 8.08], [-6.39, 2.89, 8.05], [-9.11, 2.55, 8.27], [-10.25, 4.4, 8.46], [-9.37, 6.37, 9.11], [-6.84, 0.72, 9.31], [-7.6, 2.69, 9.75], [-6.49, 4.68, 9.96], [-9.01, 4.21, 10.29], [-7.96, 6.15, 10.51], [-8.63, 1.39, 11.03], [-6.05, 2.51, 11.23], [-5.39, 4.4, 11.87], [-6.41, 6.39, 12.02], [-9.09, 5.92, 12.29], [-10.13, 1.22, 12.4], [-9.49, 3.14, 13.06], [-6.91, 4.24, 13.23], [-7.54, 6.17, 13.86], [-6.5, 1.45, 14.0], [-9.01, 0.97, 14.26], [-7.97, 2.94, 14.4], [-8.6, 4.88, 15.04], [-6.02, 5.98, 15.2], [-5.38, 1.21, 15.83], [-6.42, 3.19, 15.98], [-9.09, 2.71, 16.24], [-10.13, 4.68, 16.38], [-9.49, 6.62, 17.01], [-6.91, 1.02, 17.17], [-7.54, 2.96, 17.81], [-6.5, 4.93, 17.95], [-9.01, 4.45, 18.21], [-7.97, 6.43, 18.35], [-8.6, 1.66, 18.99], [-6.02, 2.76, 19.15], [-5.38, 4.7, 19.78], [-6.42, 6.67, 19.92], [-9.09, 6.19, 20.19], [-10.13, 1.47, 20.33], [-9.49, 3.4, 20.96], [-6.91, 4.5, 21.12], [-7.56, 6.42, 21.77], [-6.51, 1.7, 21.9], [-9.01, 1.24, 22.17], [-7.98, 3.23, 22.29], [-8.65, 5.12, 22.94], [-6.09, 6.26, 23.21], [-5.39, 1.48, 23.69], [-6.4, 3.42, 23.84], [-9.05, 2.97, 24.2], [-10.15, 4.98, 24.43], [-9.36, 0.22, 24.89], [-6.62, 1.32, 25.29], [-7.63, 3.26, 25.65], [-6.5, 5.08, 25.88], [-8.95, 4.76, 26.12], [-7.87, 0.0, 26.22], [-8.34, 1.94, 26.95], [-0.41, 5.87, 7.15], [-0.17, 0.94, 8.08], [-1.22, 2.89, 8.05], [-3.94, 2.55, 8.27], [-5.08, 4.4, 8.46], [-4.2, 6.37, 9.11], [-1.67, 0.72, 9.31], [-2.43, 2.69, 9.75], [-1.32, 4.68, 9.96], [-3.84, 4.21, 10.29], [-2.79, 6.15, 10.51], [-3.46, 1.39, 11.03], [-0.88, 2.51, 11.23], [-0.22, 4.4, 11.87], [-1.24, 6.39, 12.02], [-3.92, 5.92, 12.29], [-4.96, 1.22, 12.4], [-4.32, 3.14, 13.06], [-1.74, 4.24, 13.23], [-2.37, 6.17, 13.86], [-1.33, 1.45, 14.0], [-3.84, 0.97, 14.26], [-2.8, 2.94, 14.4], [-3.43, 4.88, 15.04], [-0.85, 5.98, 15.2], [-0.21, 1.21, 15.83], [-1.25, 3.19, 15.98], [-3.92, 2.71, 16.24], [-4.96, 4.68, 16.38], [-4.32, 6.62, 17.01], [-1.74, 1.02, 17.17], [-2.37, 2.96, 17.81], [-1.33, 4.93, 17.95], [-3.84, 4.45, 18.21], [-2.8, 6.43, 18.35], [-3.43, 1.66, 18.99], [-0.85, 2.76, 19.15], [-0.21, 4.7, 19.78], [-1.25, 6.67, 19.92], [-3.92, 6.19, 20.19], [-4.96, 1.47, 20.33], [-4.32, 3.4, 20.96], [-1.74, 4.5, 21.12], [-2.38, 6.42, 21.78], [-1.33, 1.71, 21.91], [-3.83, 1.25, 22.17], [-2.8, 3.24, 22.3], [-3.47, 5.11, 22.94], [-0.9, 6.25, 23.21], [-0.18, 1.49, 23.69], [-1.25, 3.43, 23.9], [-3.9, 2.95, 24.23], [-5.01, 4.95, 24.42], [-4.18, 0.2, 24.82], [-1.55, 1.3, 25.15], [-2.51, 3.22, 25.69], [-1.34, 5.03, 25.97], [-3.8, 4.74, 26.14], [-2.72, 6.67, 26.07], [-2.95, 1.72, 27.1], [-10.75, 5.87, 7.15], [-10.51, 0.94, 8.08], [-11.56, 2.89, 8.05], [-14.28, 2.55, 8.27], [-15.42, 4.4, 8.46], [-14.54, 6.37, 9.11], [-12.01, 0.72, 9.31], [-12.77, 2.69, 9.75], [-11.66, 4.68, 9.96], [-14.18, 4.21, 10.29], [-13.13, 6.15, 10.51], [-13.8, 1.39, 11.03], [-11.22, 2.51, 11.23], [-10.56, 4.4, 11.87], [-11.58, 6.39, 12.02], [-14.26, 5.92, 12.29], [-15.3, 1.22, 12.4], [-14.66, 3.14, 13.06], [-12.08, 4.24, 13.23], [-12.71, 6.17, 13.86], [-11.67, 1.45, 14.0], [-14.18, 0.97, 14.26], [-13.14, 2.94, 14.4], [-13.77, 4.88, 15.04], [-11.19, 5.98, 15.2], [-10.56, 1.21, 15.83], [-11.59, 3.19, 15.98], [-14.26, 2.71, 16.24], [-15.3, 4.68, 16.38], [-14.66, 6.62, 17.01], [-12.08, 1.02, 17.17], [-12.71, 2.96, 17.81], [-11.67, 4.93, 17.95], [-14.18, 4.45, 18.21], [-13.14, 6.43, 18.35], [-13.77, 1.66, 18.99], [-11.19, 2.76, 19.15], [-10.56, 4.7, 19.78], [-11.59, 6.67, 19.92], [-14.26, 6.19, 20.19], [-15.3, 1.47, 20.33], [-14.66, 3.4, 20.96], [-12.08, 4.5, 21.12], [-12.71, 6.43, 21.78], [-11.67, 1.7, 21.92], [-14.17, 1.24, 22.17], [-13.13, 3.23, 22.29], [-13.81, 5.13, 22.95], [-11.25, 6.26, 23.22], [-10.55, 1.48, 23.75], [-11.57, 3.43, 23.88], [-14.23, 2.96, 24.19], [-15.32, 4.96, 24.41], [-14.57, 0.22, 24.92], [-11.87, 1.29, 25.27], [-12.8, 3.27, 25.66], [-11.68, 5.08, 25.97], [-14.16, 4.73, 26.12], [-13.12, 6.69, 26.26], [-13.43, 1.96, 27.02], [-12.74, 2.44, 46.61], [-11.75, 5.8, 46.56], [-10.6, 0.26, 45.28], [-7.08, 5.99, 44.75], [-7.74, 2.64, 44.31], [-11.76, 0.8, 43.63], [-10.82, 4.15, 43.43], [-6.61, 3.28, 42.68], [-7.79, 4.62, 41.6], [-9.02, 1.26, 41.29], [-12.89, 0.02, 40.43], [-11.64, 3.4, 40.1], [-10.51, 4.73, 38.97], [-6.93, 3.77, 38.34], [-7.77, 0.4, 37.99], [-11.69, 5.36, 37.38], [-10.81, 1.97, 37.02], [-6.63, 0.99, 36.36], [-7.79, 2.33, 35.25], [-9.02, 5.67, 34.95], [-12.89, 4.43, 34.09], [-11.71, 1.01, 33.91], [-10.4, 2.39, 33.05], [-6.85, 1.63, 31.73], [-7.83, 4.95, 31.62], [-11.46, 3.23, 31.49], [-10.74, 0.02, 30.7], [-6.81, 5.11, 29.82], [-7.69, 0.04, 28.79], [-9.92, 3.67, 28.58], [-4.98, 2.44, 46.61], [-4.0, 5.8, 46.56], [-2.85, 0.26, 45.28], [-14.83, 5.99, 44.75], [-15.5, 2.64, 44.31], [-4.0, 0.8, 43.63], [-3.07, 4.15, 43.43], [-14.36, 3.28, 42.68], [-0.03, 4.62, 41.6], [-1.26, 1.26, 41.29], [-5.13, 0.02, 40.43], [-3.88, 3.4, 40.1], [-2.75, 4.73, 38.97], [-14.68, 3.77, 38.34], [-0.02, 0.4, 37.99], [-3.94, 5.36, 37.38], [-3.06, 1.97, 37.02], [-14.38, 0.99, 36.36], [-0.03, 2.33, 35.25], [-1.26, 5.67, 34.95], [-5.13, 4.43, 34.09], [-3.88, 1.05, 33.66], [-2.64, 2.44, 32.72], [-14.6, 1.61, 31.9], [-0.01, 5.05, 31.26], [-3.7, 3.27, 31.15], [-3.26, 6.67, 30.23], [-13.73, 5.18, 30.22], [-13.77, 0.09, 28.83], [-0.16, 3.22, 28.37]], "relaxed_positions_A": [[-5.58, 5.87, 7.15], [-5.34, 0.94, 8.08], [-6.39, 2.89, 8.05], [-9.11, 2.55, 8.27], [-10.25, 4.4, 8.46], [-9.37, 6.37, 9.11], [-6.84, 0.72, 9.31], [-7.6, 2.69, 9.75], [-6.49, 4.68, 9.96], [-9.01, 4.21, 10.29], [-7.96, 6.15, 10.51], [-8.63, 1.39, 11.03], [-6.05, 2.51, 11.23], [-5.39, 4.4, 11.87], [-6.41, 6.39, 12.02], [-9.09, 5.92, 12.29], [-10.13, 1.22, 12.4], [-9.49, 3.14, 13.06], [-6.91, 4.24, 13.23], [-7.54, 6.17, 13.86], [-6.5, 1.45, 14.0], [-9.01, 0.97, 14.26], [-7.97, 2.94, 14.4], [-8.6, 4.88, 15.04], [-6.02, 5.98, 15.2], [-5.38, 1.21, 15.83], [-6.42, 3.19, 15.98], [-9.09, 2.71, 16.24], [-10.13, 4.68, 16.38], [-9.49, 6.62, 17.01], [-6.91, 1.02, 17.17], [-7.54, 2.96, 17.81], [-6.5, 4.93, 17.95], [-9.01, 4.45, 18.21], [-7.97, 6.43, 18.35], [-8.6, 1.66, 18.99], [-6.02, 2.76, 19.15], [-5.38, 4.7, 19.78], [-6.42, 6.67, 19.92], [-9.09, 6.19, 20.19], [-10.13, 1.47, 20.33], [-9.49, 3.4, 20.96], [-6.91, 4.5, 21.12], [-7.56, 6.42, 21.78], [-6.51, 1.7, 21.89], [-9.01, 1.24, 22.17], [-7.98, 3.23, 22.29], [-8.63, 5.13, 22.95], [-6.05, 6.25, 23.16], [-5.4, 1.48, 23.69], [-6.41, 3.42, 23.84], [-9.07, 2.97, 24.19], [-10.16, 4.99, 24.43], [-9.4, 0.23, 24.9], [-6.71, 1.3, 25.21], [-7.65, 3.25, 25.64], [-6.51, 5.09, 25.86], [-8.96, 4.76, 26.12], [-7.9, -0.01, 26.22], [-8.36, 1.93, 26.93], [-0.41, 5.87, 7.15], [-0.17, 0.94, 8.08], [-1.22, 2.89, 8.05], [-3.94, 2.55, 8.27], [-5.08, 4.4, 8.46], [-4.2, 6.37, 9.11], [-1.67, 0.72, 9.31], [-2.43, 2.69, 9.75], [-1.32, 4.68, 9.96], [-3.84, 4.21, 10.29], [-2.79, 6.15, 10.51], [-3.46, 1.39, 11.03], [-0.88, 2.51, 11.23], [-0.22, 4.4, 11.87], [-1.24, 6.39, 12.02], [-3.92, 5.92, 12.29], [-4.96, 1.22, 12.4], [-4.32, 3.14, 13.06], [-1.74, 4.24, 13.23], [-2.37, 6.17, 13.86], [-1.33, 1.45, 14.0], [-3.84, 0.97, 14.26], [-2.8, 2.94, 14.4], [-3.43, 4.88, 15.04], [-0.85, 5.98, 15.2], [-0.21, 1.21, 15.83], [-1.25, 3.19, 15.98], [-3.92, 2.71, 16.24], [-4.96, 4.68, 16.38], [-4.32, 6.62, 17.01], [-1.74, 1.02, 17.17], [-2.37, 2.96, 17.81], [-1.33, 4.93, 17.95], [-3.84, 4.45, 18.21], [-2.8, 6.43, 18.35], [-3.43, 1.66, 18.99], [-0.85, 2.76, 19.15], [-0.21, 4.7, 19.78], [-1.25, 6.67, 19.92], [-3.92, 6.19, 20.19], [-4.96, 1.47, 20.33], [-4.32, 3.4, 20.96], [-1.74, 4.5, 21.12], [-2.37, 6.43, 21.79], [-1.33, 1.72, 21.88], [-3.83, 1.25, 22.17], [-2.8, 3.24, 22.3], [-3.43, 5.13, 22.97], [-0.82, 6.24, 23.1], [-0.18, 1.49, 23.67], [-1.24, 3.44, 23.9], [-3.92, 2.96, 24.21], [-5.02, 4.95, 24.41], [-4.27, 0.21, 24.89], [-1.75, 1.24, 24.9], [-2.5, 3.22, 25.66], [-1.35, 5.06, 25.92], [-3.79, 4.73, 26.12], [-2.73, 6.67, 26.05], [-2.8, 1.73, 27.07], [-10.75, 5.87, 7.15], [-10.51, 0.94, 8.08], [-11.56, 2.89, 8.05], [-14.28, 2.55, 8.27], [-15.42, 4.4, 8.46], [-14.54, 6.37, 9.11], [-12.01, 0.72, 9.31], [-12.77, 2.69, 9.75], [-11.66, 4.68, 9.96], [-14.18, 4.21, 10.29], [-13.13, 6.15, 10.51], [-13.8, 1.39, 11.03], [-11.22, 2.51, 11.23], [-10.56, 4.4, 11.87], [-11.58, 6.39, 12.02], [-14.26, 5.92, 12.29], [-15.3, 1.22, 12.4], [-14.66, 3.14, 13.06], [-12.08, 4.24, 13.23], [-12.71, 6.17, 13.86], [-11.67, 1.45, 14.0], [-14.18, 0.97, 14.26], [-13.14, 2.94, 14.4], [-13.77, 4.88, 15.04], [-11.19, 5.98, 15.2], [-10.56, 1.21, 15.83], [-11.59, 3.19, 15.98], [-14.26, 2.71, 16.24], [-15.3, 4.68, 16.38], [-14.66, 6.62, 17.01], [-12.08, 1.02, 17.17], [-12.71, 2.96, 17.81], [-11.67, 4.93, 17.95], [-14.18, 4.45, 18.21], [-13.14, 6.43, 18.35], [-13.77, 1.66, 18.99], [-11.19, 2.76, 19.15], [-10.56, 4.7, 19.78], [-11.59, 6.67, 19.92], [-14.26, 6.19, 20.19], [-15.3, 1.47, 20.33], [-14.66, 3.4, 20.96], [-12.08, 4.5, 21.12], [-12.71, 6.43, 21.79], [-11.67, 1.71, 21.9], [-14.16, 1.24, 22.16], [-13.13, 3.24, 22.3], [-13.77, 5.14, 22.97], [-11.21, 6.26, 23.16], [-10.55, 1.48, 23.74], [-11.57, 3.44, 23.88], [-14.24, 2.97, 24.17], [-15.32, 4.96, 24.39], [-14.65, 0.25, 24.95], [-11.95, 1.27, 25.17], [-12.81, 3.28, 25.65], [-11.7, 5.11, 25.94], [-14.17, 4.74, 26.09], [-13.16, 6.69, 26.25], [-13.42, 1.97, 27.0], [-12.73, 2.46, 46.61], [-11.74, 5.82, 46.56], [-10.59, 0.28, 45.28], [-7.07, 6.01, 44.75], [-7.73, 2.66, 44.31], [-11.75, 0.83, 43.63], [-10.81, 4.17, 43.43], [-6.6, 3.3, 42.68], [-7.78, 4.64, 41.6], [-9.01, 1.28, 41.29], [-12.88, 0.04, 40.43], [-11.63, 3.42, 40.1], [-10.5, 4.75, 38.97], [-6.92, 3.79, 38.34], [-7.76, 0.42, 37.99], [-11.68, 5.38, 37.38], [-10.8, 1.99, 37.02], [-6.62, 1.01, 36.36], [-7.78, 2.35, 35.25], [-9.01, 5.69, 34.95], [-12.88, 4.45, 34.09], [-11.66, 0.99, 33.88], [-10.42, 2.41, 32.98], [-6.82, 1.61, 31.84], [-7.8, 4.92, 31.6], [-11.55, 3.21, 31.43], [-10.72, -0.01, 30.71], [-6.71, 5.19, 29.86], [-7.63, 0.07, 28.81], [-9.68, 3.63, 28.76], [-4.97, 2.46, 46.61], [-3.99, 5.82, 46.56], [-2.84, 0.28, 45.28], [-14.82, 6.01, 44.75], [-15.49, 2.66, 44.31], [-3.99, 0.83, 43.63], [-3.06, 4.17, 43.43], [-14.35, 3.3, 42.68], [-0.02, 4.64, 41.6], [-1.25, 1.28, 41.29], [-5.12, 0.04, 40.43], [-3.87, 3.42, 40.1], [-2.74, 4.75, 38.97], [-14.67, 3.79, 38.34], [-0.01, 0.42, 37.99], [-3.93, 5.38, 37.38], [-3.05, 1.99, 37.02], [-14.37, 1.01, 36.36], [-0.02, 2.35, 35.25], [-1.25, 5.69, 34.95], [-5.12, 4.45, 34.09], [-3.84, 1.05, 33.65], [-2.63, 2.47, 32.69], [-14.62, 1.59, 31.98], [-0.02, 5.04, 31.24], [-3.72, 3.28, 31.12], [-3.22, 6.66, 30.31], [-13.73, 5.22, 30.22], [-13.79, 0.12, 28.83], [-0.16, 3.19, 28.42]], "largest_force_eV_per_A": 0.069}, "notes_on_the_results": {"known_limit": "An outer plane is only partly filled on HfO₂(10-1) (which keeps O of a plane of O₂). Such a face's bare levels may be far from a real surface's, and so may the line-up where the crystals hardly bond. The comparison with measurements didn't count these among its partly filled polar planes.", "warnings": ["The interface has rearranged, moving an atom of S in Cs₂S₃ by 1.7 Å. The work includes that, and another search could end elsewhere."]}, "run_times": ["structure search with the learned potential PET-MAD and D3 (240 atoms): 553 s on 16 vCPUs (AMD EPYC).", "r²SCAN+rVV10 potentials and edges of a bulk crystal in our DFT code, 2 runs (10 to 12 atoms): 7 to 13 s each on 16 vCPUs (AMD EPYC).", "HSE06 band edges of a bulk crystal in our DFT code, 2 runs (10 to 12 atoms): 9 to 14 s each on 16 vCPUs (AMD EPYC).", "r²SCAN+rVV10 relaxation of a slab in our DFT code, 3 runs (60 to 240 atoms): 35 to 2,689 s each on 16 vCPUs (AMD EPYC, Intel Xeon).", "r²SCAN+rVV10 single point of a slab in our DFT code, 3 runs (60 to 240 atoms): 79 to 647 s each on 16 vCPUs (Intel Xeon)."]}